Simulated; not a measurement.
{"material": "Pnma Ca₂SiO₄(100) on Fm-3m CaSe(100)", "family": "junctions of semiconductors and insulators", "design": {"substrate": "CaSe", "film": "Ca2SiO4", "fit": 1}, "method": "One abrupt interface between two stoichiometric slabs in vacuum, at 0 K, with the film strained to the substrate. Indices are on the axes of each space group's standard setting. Each crystal was relaxed beforehand in r²SCAN+rVV10 in VASP. The learned potential PET-MAD ranked its faces and endings, and with D3 chose the arrangement, and but for magnetic metals and some other magnets set the film's thinning and inner displacements and each slab's far face, which DFT holds as they are. r²SCAN+rVV10 in our DFT code (PAW, 480 eV, dipole correction) relaxed up to 6 Å on each side of the interface, and the same atoms of each slab alone, for up to three pairs of endings. The values are those of the pair with the highest work of separation less the cost of its two cuts, which is the potential's less what the bare slabs gain in DFT. Band edges are those of the unstrained bulk crystals in HSE06, plus any spin–orbit shift from r²SCAN in VASP, lined up by the atoms' potentials in each slab's middle, and followed to the interface along any field there.", "check_against_measurements": {"summary": "The valence offsets were compared with published measurements on 103 pairs, whatever face was measured, and the conduction offsets on 40, many of them derived from measured gaps. They were 0.91 and 0.93 eV off (root mean square). Half of the valence offsets were within 0.38 eV, but 19 missed by over 1 eV, and the worst by 3.9 eV. Sorted afterwards, those with a face that is said to be made neutral by a partly filled plane, or with a warning of a field, did no better than predicting no change, and those with a gap of over 6 eV were about 1.2 eV off. The work and the dipole are unchecked. About a fifth of the library was added after this comparison: most of its magnets, ordered alloys and semimetals, every crystal of over 24 atoms, and those with Pr, Nd or a noble gas.", "properties": {"valence offset": {"bar": "missed, with a mean error in a change of 0.92 eV, against a bar of 0.35 and 1.76 for predicting no change", "least_change_taken_as_resolved": "0.95 eV"}, "conduction offset": {"bar": "missed, with a mean error in a change of 0.70 eV, against a bar of 0.35 and 1.42 for predicting no change", "least_change_taken_as_resolved": "0.95 eV"}}}, "known_limit": "Our DFT code often warns that a k-mesh, which is shifted off Γ, lacks the crystal's symmetry. For 107 bulk crystals with that warning, the HSE06 gaps were within 0.1 eV of VASP's. Its effect on the slabs is untested.", "warnings": ["Only those faces of Ca₂SiO₄ that have small cells were tried, so it may have one of lower energy.", "Nothing tests how far the two crystals would react in time, or whether this interface could be grown. Other faces, endings or oxygen contents can give very different values."], "substrate": {"formula": "CaSe", "space_group": "Fm-3m", "lattice_lengths_A": [5.92, 5.92, 5.92], "face": "(100)", "cells_in_the_ending": 1, "outer_planes_before_relaxing": "CaSe, CaSe at 3.0 Å", "on_the_relaxed_bare_face": "each element's outermost atom lies at a depth of 0.0 Å for Se and 0.1 Å for Ca", "hse06_gap_eV": 2.85, "r2scan_rvv10_gap_without_spin_orbit_coupling_eV": 2.46, "spin_orbit_coupling_included": true, "bare_ionisation_energy_eV": 5.03, "bare_electron_affinity_eV": 2.19}, "film": {"formula": "Ca2SiO4", "space_group": "Pnma", "lattice_lengths_A": [11.174, 6.745, 5.072], "face": "(100)", "cells_in_the_ending": 1, "outer_planes_before_relaxing": "Ca, O₂ at 0.6 Å, SiO at 1.4 Å, O at 2.0 Å", "on_the_relaxed_bare_face": "each element's outermost atom lies at a depth of 0.0 Å for Ca, 0.2 Å for O and 0.9 Å for Si", "note": "The lattice lengths are the unstrained crystal's, and the bare levels the strained film's.", "hse06_gap_eV": 5.93, "r2scan_rvv10_gap_without_spin_orbit_coupling_eV": 4.7, "spin_orbit_coupling_included": false, "bare_ionisation_energy_eV": 5.92, "bare_electron_affinity_eV": -0.01}, "fit": "3 cells of Ca₂SiO₄(100) on 6 of CaSe(100), with [01-1] along [011], in 105.2 Å² and 252 atoms; the film is strained by +4.8% and −2.2% in the plane and −1.1% along its normal", "values": {"valence_offset_eV": -2.36, "conduction_offset_eV": 0.72, "work_of_separation_J_per_m2": 0.7, "shortest_distance_across_A": 2.4, "interface_dipole_eV": -1.47, "alignment": "straddling (type I), with the lower conduction edge in CaSe and the higher valence edge in CaSe"}, "standard_errors": {}, "definitions": {"valence_offset_eV": "The film's valence edge less the substrate's.", "conduction_offset_eV": "The film's conduction edge less the substrate's.", "work_of_separation_J_per_m2": "The energy to part the interface into two relaxed slabs, with the film still strained.", "shortest_distance_across_A": "The shortest distance between an atom of the substrate and one of the film.", "interface_dipole_eV": "How far joining raises the film's levels against the substrate's, from where a common vacuum level puts them."}, "search": ["the learned potential PET-MAD, with D3's dispersion, relaxed 32 placings, and has a work of separation of 0.76 J/m² for this one", "CaSe ends, before relaxing and in one cell of its face, in CaSe, CaSe at 3.0 Å", "Ca₂SiO₄ ends, before relaxing and in one cell of its face, in Ca, O₂ at 0.6 Å, SiO at 1.4 Å, O at 2.0 Å"], "other_endings": [], "bonding": "shortest distance across 2.40 Å (O–Ca, the film's atom first); contacts within 1.17 times their covalent radii and 0.7 Å of both atoms' shortest: O–Ca 3.8 per nm² at 2.40–2.47 Å, Ca–Se 3.8 per nm² at 2.79–3.43 Å, Si–Ca 1.0 per nm² at 3.04 Å, Ca–Ca 1.0 per nm² at 3.38 Å", "structure": {"cell_A": [[8.373, 0.0, 0.0], [0.0, 12.559, 0.0], [0.0, 0.0, 56.0]], "symbols": "Ca Se Ca Se Ca Se Ca Se Ca Se Ca Se Ca Se Ca Se Ca Se Ca Se Ca Se Ca Se Ca Se Ca Se Ca Se Ca Se Ca Se Ca Se Ca Se Ca Se Ca Se Ca Se Ca Se Ca Se Ca Se Ca Se Ca Se Ca Se Ca Se Ca Se Ca Se Ca Se Ca Se Ca Se Ca Se Ca Se Ca Se Ca Se Ca Se Ca Se Ca Se Ca Se Ca O O Si O O Ca Ca O O Si O O Ca Ca O O Si O O Ca Ca O O Si O O Ca Ca O O Si O O Ca Ca O O Si O O Ca Ca O O Si O O Ca Ca O O Si O O Ca Ca O O Si O O Ca Ca O O Si O O Ca Ca O O Si O O Ca Ca O O Si O O Ca Ca O O Si O O Ca Ca O O Si O O Ca Ca O O Si O O Ca Ca O O Si O O Ca Ca O O Si O O Ca Ca O O Si O O Ca Ca O O Si O O Ca Ca O O Si O O Ca Ca O O Si O O Ca Ca O O Si O O Ca Ca O O Si O O Ca Ca O O Si O O Ca", "substrate_atoms": 84, "positions_from_the_learned_potential_A": [[0.0, 12.56, 7.69], [2.09, 2.09, 7.58], [2.09, 2.09, 10.54], [8.37, 12.56, 10.59], [0.0, 0.0, 13.52], [2.09, 2.09, 13.52], [2.09, 2.09, 16.48], [0.0, 0.0, 16.48], [0.0, 0.0, 19.44], [2.09, 2.09, 19.44], [2.05, 2.06, 22.42], [8.37, 12.54, 22.39], [8.35, 12.5, 26.21], [2.05, 1.97, 25.4], [0.0, 4.19, 7.69], [2.09, 6.28, 7.58], [2.09, 6.28, 10.54], [8.37, 4.19, 10.59], [0.0, 4.19, 13.52], [2.09, 6.28, 13.52], [2.09, 6.28, 16.48], [0.0, 4.19, 16.48], [0.0, 4.19, 19.44], [2.09, 6.28, 19.44], [2.16, 6.32, 22.43], [0.02, 4.21, 22.35], [0.12, 4.11, 25.15], [2.03, 6.43, 25.39], [0.0, 8.37, 7.69], [2.09, 10.46, 7.58], [2.09, 10.47, 10.54], [8.37, 8.37, 10.59], [0.0, 8.37, 13.52], [2.09, 10.47, 13.52], [2.09, 10.47, 16.48], [0.0, 8.37, 16.48], [0.0, 8.37, 19.44], [2.09, 10.47, 19.44], [2.09, 10.46, 22.41], [8.36, 8.37, 22.34], [8.24, 8.51, 25.12], [2.16, 10.4, 25.4], [4.19, 12.56, 7.69], [6.28, 2.09, 7.58], [6.28, 2.09, 10.54], [4.18, 12.56, 10.59], [4.19, 0.0, 13.52], [6.28, 2.09, 13.52], [6.28, 2.09, 16.48], [4.19, 0.0, 16.48], [4.19, 0.0, 19.44], [6.28, 2.09, 19.44], [6.32, 2.09, 22.37], [4.19, 0.01, 22.29], [4.19, 0.06, 25.03], [6.25, 2.13, 25.3], [4.19, 4.19, 7.69], [6.28, 6.28, 7.58], [6.28, 6.28, 10.54], [4.18, 4.19, 10.59], [4.19, 4.19, 13.52], [6.28, 6.28, 13.52], [6.28, 6.28, 16.48], [4.19, 4.19, 16.48], [4.19, 4.19, 19.44], [6.28, 6.28, 19.44], [6.23, 6.25, 22.47], [4.16, 4.17, 22.48], [4.01, 4.14, 25.65], [6.43, 6.12, 25.51], [4.19, 8.37, 7.69], [6.28, 10.46, 7.58], [6.28, 10.47, 10.54], [4.18, 8.37, 10.59], [4.19, 8.37, 13.52], [6.28, 10.47, 13.52], [6.28, 10.47, 16.48], [4.19, 8.37, 16.48], [4.19, 8.37, 19.44], [6.28, 10.47, 19.44], [6.29, 10.49, 22.41], [4.22, 8.38, 22.48], [4.39, 8.31, 25.85], [6.24, 10.57, 25.42], [1.8, 2.64, 48.42], [5.88, 5.06, 48.16], [8.16, 3.47, 48.18], [7.33, 4.71, 47.48], [8.17, 6.06, 47.21], [2.56, 3.92, 46.88], [7.47, 1.94, 46.44], [4.79, 3.92, 46.41], [6.95, 4.09, 45.97], [1.28, 1.97, 45.56], [2.16, 3.32, 45.37], [3.58, 3.05, 44.6], [1.46, 4.6, 44.63], [7.58, 5.17, 44.1], [0.62, 0.99, 43.39], [5.66, 4.62, 42.79], [7.8, 3.09, 42.79], [6.35, 3.33, 42.05], [8.25, 6.16, 41.98], [2.82, 4.23, 41.42], [0.58, 4.06, 40.98], [6.16, 6.15, 40.97], [6.72, 3.89, 40.53], [1.29, 1.96, 39.97], [3.18, 4.79, 39.9], [3.88, 3.5, 39.15], [1.74, 5.03, 39.16], [0.55, 7.13, 38.56], [1.94, 2.94, 37.86], [5.92, 5.03, 37.26], [8.07, 3.5, 37.26], [7.37, 4.79, 36.52], [8.27, 6.14, 36.45], [2.53, 3.89, 35.89], [7.56, 1.97, 35.45], [4.77, 4.06, 35.44], [7.0, 4.23, 35.0], [1.27, 1.98, 34.44], [2.17, 3.33, 34.37], [3.62, 3.09, 33.63], [1.47, 4.62, 33.62], [7.6, 5.17, 33.03], [0.63, 0.99, 32.34], [5.64, 4.62, 31.76], [7.74, 3.05, 31.88], [6.37, 3.35, 31.04], [8.26, 6.14, 30.92], [2.93, 4.08, 30.42], [0.68, 3.97, 30.17], [6.12, 6.13, 29.89], [6.85, 3.95, 29.56], [1.18, 1.86, 29.55], [3.18, 4.73, 28.91], [4.03, 3.61, 28.03], [1.66, 4.93, 28.35], [0.47, 6.7, 27.89], [4.59, 6.83, 48.42], [0.29, 9.25, 48.16], [2.58, 7.66, 48.18], [1.75, 8.89, 47.48], [2.59, 10.24, 47.21], [5.36, 8.11, 46.88], [1.89, 6.12, 46.44], [7.58, 8.11, 46.41], [1.37, 8.28, 45.97], [4.07, 6.16, 45.56], [4.95, 7.51, 45.37], [6.37, 7.24, 44.6], [4.25, 8.78, 44.63], [2.0, 9.35, 44.1], [3.41, 5.17, 43.39], [0.07, 8.81, 42.79], [2.22, 7.27, 42.79], [0.77, 7.52, 42.05], [2.67, 10.35, 41.98], [5.61, 8.41, 41.42], [3.37, 8.25, 40.98], [0.58, 10.34, 40.97], [1.14, 8.08, 40.53], [4.08, 6.14, 39.97], [5.97, 8.97, 39.9], [6.67, 7.68, 39.15], [4.53, 9.22, 39.16], [3.34, 11.32, 38.56], [4.73, 7.13, 37.86], [0.34, 9.22, 37.26], [2.49, 7.68, 37.26], [1.79, 8.97, 36.52], [2.68, 10.33, 36.45], [5.32, 8.08, 35.89], [1.98, 6.15, 35.45], [7.56, 8.24, 35.44], [1.42, 8.42, 35.0], [4.06, 6.16, 34.44], [4.96, 7.52, 34.37], [6.41, 7.27, 33.63], [4.26, 8.81, 33.62], [2.02, 9.36, 33.03], [3.44, 5.17, 32.35], [0.07, 8.78, 31.75], [2.2, 7.23, 31.81], [0.78, 7.49, 31.04], [2.68, 10.34, 30.72], [5.56, 8.3, 30.4], [3.4, 8.08, 29.99], [0.44, 10.21, 29.92], [1.19, 8.03, 29.51], [4.0, 6.1, 29.1], [5.97, 8.91, 28.91], [6.91, 7.76, 28.26], [4.51, 9.07, 28.11], [3.15, 10.9, 28.03], [7.38, 11.01, 48.42], [3.08, 0.88, 48.16], [5.37, 11.85, 48.18], [4.54, 0.52, 47.48], [5.38, 1.87, 47.21], [8.15, 12.29, 46.88], [4.68, 10.31, 46.44], [2.0, 12.3, 46.41], [4.16, 12.46, 45.97], [6.86, 10.34, 45.56], [7.74, 11.7, 45.37], [0.78, 11.43, 44.6], [7.04, 0.41, 44.63], [4.79, 0.98, 44.1], [6.21, 9.36, 43.39], [2.86, 0.44, 42.79], [5.01, 11.46, 42.79], [3.56, 11.71, 42.05], [5.46, 1.98, 41.98], [0.03, 0.04, 41.42], [6.16, 12.43, 40.98], [3.37, 1.97, 40.97], [3.93, 12.27, 40.53], [6.87, 10.33, 39.97], [0.39, 0.6, 39.9], [1.09, 11.87, 39.15], [7.32, 0.84, 39.16], [6.13, 2.94, 38.56], [7.52, 11.32, 37.86], [3.13, 0.84, 37.26], [5.28, 11.87, 37.26], [4.58, 0.6, 36.52], [5.47, 1.96, 36.45], [8.12, 12.27, 35.89], [4.77, 10.34, 35.45], [1.98, 12.43, 35.44], [4.21, 0.04, 35.0], [6.85, 10.35, 34.44], [7.75, 11.71, 34.37], [0.82, 11.46, 33.63], [7.05, 0.43, 33.62], [4.81, 0.99, 33.03], [6.19, 9.33, 32.33], [2.87, 0.4, 31.75], [4.96, 11.4, 31.78], [3.56, 11.69, 31.0], [5.5, 2.0, 30.77], [8.33, 12.34, 30.54], [6.18, 12.3, 30.02], [3.33, 1.92, 29.96], [3.98, 12.3, 29.49], [6.71, 10.32, 29.16], [0.4, 0.52, 29.14], [1.18, 11.94, 28.26], [7.41, 0.83, 28.29], [6.07, 2.61, 28.06]], "relaxed_positions_A": [[0.0, 12.56, 7.69], [2.09, 2.09, 7.58], [2.09, 2.09, 10.54], [8.37, 12.56, 10.59], [0.0, 0.0, 13.52], [2.09, 2.09, 13.52], [2.09, 2.09, 16.48], [0.0, 0.0, 16.48], [0.0, 0.0, 19.44], [2.09, 2.09, 19.44], [2.06, 2.07, 22.41], [8.38, 12.55, 22.4], [8.36, 12.51, 26.19], [2.07, 1.99, 25.43], [0.0, 4.19, 7.69], [2.09, 6.28, 7.58], [2.09, 6.28, 10.54], [8.37, 4.19, 10.59], [0.0, 4.19, 13.52], [2.09, 6.28, 13.52], [2.09, 6.28, 16.48], [0.0, 4.19, 16.48], [0.0, 4.19, 19.44], [2.09, 6.28, 19.44], [2.16, 6.32, 22.41], [0.02, 4.21, 22.36], [0.12, 4.12, 25.16], [2.04, 6.43, 25.4], [0.0, 8.37, 7.69], [2.09, 10.46, 7.58], [2.09, 10.47, 10.54], [8.37, 8.37, 10.59], [0.0, 8.37, 13.52], [2.09, 10.47, 13.52], [2.09, 10.47, 16.48], [0.0, 8.37, 16.48], [0.0, 8.37, 19.44], [2.09, 10.47, 19.44], [2.09, 10.47, 22.4], [8.36, 8.37, 22.35], [8.26, 8.52, 25.11], [2.16, 10.42, 25.4], [4.19, 12.56, 7.69], [6.28, 2.09, 7.58], [6.28, 2.09, 10.54], [4.18, 12.56, 10.59], [4.19, 0.0, 13.52], [6.28, 2.09, 13.52], [6.28, 2.09, 16.48], [4.19, 0.0, 16.48], [4.19, 0.0, 19.44], [6.28, 2.09, 19.44], [6.32, 2.1, 22.36], [4.19, 0.01, 22.3], [4.2, 0.06, 25.03], [6.27, 2.13, 25.3], [4.19, 4.19, 7.69], [6.28, 6.28, 7.58], [6.28, 6.28, 10.54], [4.18, 4.19, 10.59], [4.19, 4.19, 13.52], [6.28, 6.28, 13.52], [6.28, 6.28, 16.48], [4.19, 4.19, 16.48], [4.19, 4.19, 19.44], [6.28, 6.28, 19.44], [6.23, 6.25, 22.46], [4.16, 4.17, 22.49], [4.03, 4.16, 25.64], [6.42, 6.14, 25.5], [4.19, 8.37, 7.69], [6.28, 10.46, 7.58], [6.28, 10.47, 10.54], [4.18, 8.37, 10.59], [4.19, 8.37, 13.52], [6.28, 10.47, 13.52], [6.28, 10.47, 16.48], [4.19, 8.37, 16.48], [4.19, 8.37, 19.44], [6.28, 10.47, 19.44], [6.29, 10.5, 22.4], [4.22, 8.39, 22.49], [4.38, 8.32, 25.82], [6.25, 10.57, 25.42], [1.79, 2.64, 48.41], [5.86, 5.06, 48.15], [8.15, 3.48, 48.17], [7.32, 4.71, 47.47], [8.16, 6.06, 47.2], [2.55, 3.92, 46.88], [7.46, 1.94, 46.43], [4.78, 3.92, 46.41], [6.94, 4.09, 45.96], [1.27, 1.97, 45.56], [2.15, 3.33, 45.36], [3.56, 3.06, 44.59], [1.44, 4.6, 44.62], [7.57, 5.17, 44.09], [0.61, 0.99, 43.39], [5.64, 4.62, 42.79], [7.79, 3.09, 42.78], [6.34, 3.34, 42.04], [8.24, 6.17, 41.97], [2.81, 4.23, 41.41], [0.57, 4.06, 40.97], [6.15, 6.16, 40.96], [6.71, 3.9, 40.52], [1.28, 1.96, 39.96], [3.17, 4.79, 39.89], [3.87, 3.5, 39.15], [1.72, 5.03, 39.15], [0.54, 7.13, 38.55], [1.93, 2.95, 37.86], [5.91, 5.03, 37.25], [8.06, 3.5, 37.26], [7.36, 4.79, 36.51], [8.25, 6.14, 36.45], [2.52, 3.9, 35.88], [7.55, 1.97, 35.44], [4.76, 4.06, 35.44], [6.99, 4.23, 34.99], [1.26, 1.98, 34.43], [2.16, 3.34, 34.36], [3.61, 3.09, 33.62], [1.46, 4.62, 33.62], [7.59, 5.17, 33.02], [0.62, 0.98, 32.32], [5.64, 4.62, 31.75], [7.72, 3.04, 31.89], [6.36, 3.34, 31.04], [8.25, 6.13, 30.92], [2.93, 4.05, 30.42], [0.68, 3.97, 30.19], [6.12, 6.12, 29.89], [6.85, 3.94, 29.56], [1.17, 1.84, 29.59], [3.17, 4.72, 28.92], [4.03, 3.62, 28.03], [1.65, 4.92, 28.36], [0.46, 6.68, 27.89], [4.58, 6.83, 48.41], [0.28, 9.25, 48.15], [2.57, 7.66, 48.17], [1.74, 8.9, 47.47], [2.58, 10.24, 47.2], [5.35, 8.11, 46.88], [1.88, 6.12, 46.43], [7.57, 8.11, 46.41], [1.36, 8.28, 45.96], [4.06, 6.16, 45.56], [4.94, 7.51, 45.36], [6.36, 7.24, 44.59], [4.24, 8.79, 44.62], [1.99, 9.35, 44.09], [3.4, 5.17, 43.39], [0.06, 8.81, 42.79], [2.21, 7.28, 42.78], [0.76, 7.52, 42.04], [2.66, 10.35, 41.97], [5.6, 8.42, 41.41], [3.36, 8.25, 40.97], [0.57, 10.34, 40.96], [1.13, 8.08, 40.52], [4.07, 6.15, 39.96], [5.96, 8.98, 39.89], [6.66, 7.69, 39.15], [4.52, 9.22, 39.15], [3.33, 11.32, 38.55], [4.72, 7.13, 37.86], [0.33, 9.22, 37.25], [2.48, 7.69, 37.26], [1.78, 8.98, 36.51], [2.67, 10.33, 36.45], [5.31, 8.08, 35.88], [1.97, 6.16, 35.44], [7.55, 8.25, 35.44], [1.41, 8.42, 34.99], [4.05, 6.17, 34.43], [4.95, 7.52, 34.36], [6.4, 7.27, 33.62], [4.25, 8.81, 33.62], [2.01, 9.36, 33.02], [3.44, 5.16, 32.33], [0.07, 8.78, 31.74], [2.19, 7.23, 31.81], [0.77, 7.48, 31.03], [2.66, 10.34, 30.72], [5.54, 8.28, 30.41], [3.38, 8.08, 29.98], [0.43, 10.2, 29.89], [1.18, 8.02, 29.51], [3.99, 6.09, 29.14], [5.95, 8.9, 28.91], [6.9, 7.75, 28.27], [4.5, 9.06, 28.11], [3.14, 10.88, 28.04], [7.37, 11.02, 48.41], [3.07, 0.88, 48.15], [5.36, 11.85, 48.17], [4.53, 0.52, 47.47], [5.37, 1.87, 47.2], [8.14, 12.3, 46.88], [4.67, 10.31, 46.43], [1.99, 12.3, 46.41], [4.15, 12.46, 45.96], [6.85, 10.35, 45.56], [7.73, 11.7, 45.36], [0.77, 11.43, 44.59], [7.03, 0.41, 44.62], [4.78, 0.98, 44.09], [6.19, 9.36, 43.39], [2.85, 0.44, 42.79], [5.0, 11.46, 42.78], [3.55, 11.71, 42.04], [5.45, 1.98, 41.97], [0.02, 0.04, 41.41], [6.15, 12.44, 40.97], [3.36, 1.97, 40.96], [3.92, 12.27, 40.52], [6.86, 10.33, 39.96], [0.38, 0.6, 39.89], [1.08, 11.87, 39.15], [7.31, 0.85, 39.15], [6.12, 2.95, 38.55], [7.51, 11.32, 37.86], [3.12, 0.85, 37.25], [5.27, 11.87, 37.26], [4.57, 0.6, 36.51], [5.46, 1.96, 36.45], [8.1, 12.27, 35.88], [4.76, 10.34, 35.44], [1.97, 12.43, 35.44], [4.2, 0.04, 34.99], [6.84, 10.35, 34.43], [7.74, 11.71, 34.36], [0.81, 11.46, 33.62], [7.04, 0.44, 33.62], [4.8, 0.99, 33.02], [6.18, 9.34, 32.31], [2.86, 0.4, 31.75], [4.95, 11.4, 31.79], [3.54, 11.69, 31.0], [5.49, 1.99, 30.78], [8.31, 12.32, 30.54], [6.16, 12.3, 30.01], [3.33, 1.91, 29.9], [3.97, 12.29, 29.49], [6.69, 10.3, 29.18], [0.39, 0.51, 29.15], [1.17, 11.94, 28.27], [7.4, 0.83, 28.29], [6.07, 2.61, 28.04]], "largest_force_eV_per_A": 0.02}, "run_times": ["structure search with the learned potential PET-MAD and D3 (252 atoms): 530 s on 16 vCPUs (AMD EPYC).", "r²SCAN+rVV10 potentials and edges of a bulk crystal in our DFT code, 2 runs (2 to 28 atoms): 9 to 15 s each on 16 vCPUs (AMD EPYC).", "HSE06 band edges of a bulk crystal in our DFT code (2 atoms): 5 s on 16 vCPUs (AMD EPYC).", "HSE06 band edges of a bulk crystal in our DFT code (28 atoms): 21 s on 60 vCPUs (AMD EPYC).", "r²SCAN+rVV10 relaxation of a slab in our DFT code, 3 runs (84 to 252 atoms): 53 to 916 s each on 16 vCPUs (AMD EPYC, Intel Xeon).", "r²SCAN+rVV10 single point of a slab in our DFT code, 3 runs (84 to 252 atoms): 71 to 449 s each on 16 vCPUs (AMD EPYC, Intel Xeon)."]}